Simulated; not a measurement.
{"formula": "YNb3S6", "space_group": "P6_3/mcm", "property": "lattice thermal conductivity", "of": {"temperature_K": 600}, "method": {"name": "the phonons' Boltzmann equation with three-phonon, four-phonon and isotope scattering, and wave-like tunnelling between branches, on forces from r²SCAN", "program": "The DFT code, phono3py 4.13 and FourPhonon 1.3, with our own scripts for the force constants", "known_error": "In our test of r²SCAN near 300 K on 44 crystals that are bonded in three dimensions, it lay typically 13% above single crystals' measured values and 50% above polycrystals', and one in ten was off by a factor of 2."}, "notes": ["The crystal is taken as perfectly ordered, and any mixing of its elements on one kind of site, as in a solid solution, would usually lower the conductivity, and greatly if their masses differ widely.", "The conductivity is a mean over directions, for the perfect lattice as it is at 0 K, whether or not that survives to this temperature.", "The force constants were fitted to the forces in 50 randomly displaced supercells, with Born charges found by perturbation theory with r²SCAN.", "The strongest bonds set the cubic forces' share, which says little of a loosely held atom.", "The carriers' medians are weighted by the heat that each mode carries, and that of the free path needn't be the product of the other two. These medians follow whichever modes still carry the heat, so more scattering can raise them.", "The carriers' speed along a direction is only its part that way, and the figures that name no direction are of the mean.", "Branches are counted from the lowest at each wavevector.", "The phonons' mesh has 405 wavevectors, and a listed mode's share of the heat is that of all its equivalent wavevectors together. The modes nearest Γ also stand for the longer waves that the mesh misses, so their shares, and those of the lowest frequencies, depend on the mesh.", "Tunnelling between branches is in the conductivity, and is left out of the shares of the heat and of the medians.", "An element's sites are numbered in the order in which the structure lists them.", "Wavevectors q are in the reciprocal axes of the conventional cell."], "structure": {"cell": {"a": 5.821, "c": 13.78}, "sites": [["Y", "2b", 0, 0, 0], ["Nb", "2a", 0, 0, 0.25], ["Nb", "4c", "1/3", "2/3", 0.25], ["S", "12k", 0.3374, 0, 0.136]], "relaxed_in": "r²SCAN", "starting_structure": "a guess, made by putting other elements into another crystal's structure, and relaxing or resizing it with learned potentials"}, "values": {"conductivity_W_per_m_K": 5.6, "conductivity_by_axis_W_per_m_K": {"a": 6.9, "b": 6.9, "c": 3.0}, "isotopically_pure_conductivity_W_per_m_K": 5.6, "conductivity_in_100_nm_grains_W_per_m_K": 3.8, "conductivity_by_axis_within_one_100_nm_grain_W_per_m_K": {"a": 4.7, "b": 4.7, "c": 2.0}, "frequency_below_which_heat_is_carried_in_100_nm_grains_cm-1": {"50%": 89, "90%": 178}, "percent_of_heat_by_the_lowest_three_branches_in_100_nm_grains": 38, "lattice_thermal_diffusivity_mm2_per_s": 2.8, "isochoric_heat_capacity_MJ_per_m3_K": 1.98, "heat_carriers": {"median_free_path_nm": 28, "median_speed_km_per_s": 3.3, "median_lifetime_ps": 8.4, "percent_of_heat_capacity_that_carries_half_the_heat": 1.3}, "heat_carriers_along_the_best_direction": {"median_speed_km_per_s": 2.5, "median_lifetime_ps": 8.3, "percent_of_heat_capacity_that_carries_half_the_heat": 0.92}, "heat_carriers_along_the_worst_direction": {"median_speed_km_per_s": 2.2, "median_lifetime_ps": 11, "percent_of_heat_capacity_that_carries_half_the_heat": 0.42}, "frequency_below_which_heat_is_carried_cm-1": {"50%": 75, "90%": 162}, "percent_of_heat_by_frequency_cm-1": {"0 to 40": 14, "40 to 60": 26, "60 to 80": 13, "80 to 100": 14, "100 to 120": 6, "120 to 140": 9, "140 to 160": 6, "160 to 180": 4, "180 to 200": 1, "over 200": 5}, "percent_of_heat_by_branch": {"1": 11, "2": 19, "3": 21, "4": 7, "5": 10, "6": 6, "7 to 60": 26}, "modes_that_carry_the_most_heat": [{"branch": 3, "at": "q = (1/9, 0, 0)", "equivalent_wavevectors": 6, "frequency_cm-1": 46, "speed_km_per_s": 6.0, "lifetime_ps": 48, "percent_of_heat": 9.8}, {"branch": 2, "at": "q = (1/9, 0, 0)", "equivalent_wavevectors": 6, "frequency_cm-1": 27, "speed_km_per_s": 3.7, "lifetime_ps": 64, "percent_of_heat": 5.0}, {"branch": 3, "at": "q = (1/9, 0, 1/5)", "equivalent_wavevectors": 12, "frequency_cm-1": 52, "speed_km_per_s": 5.6, "lifetime_ps": 14, "percent_of_heat": 4.2}, {"branch": 1, "at": "q = (1/9, 0, 1/5)", "equivalent_wavevectors": 12, "frequency_cm-1": 31, "speed_km_per_s": 3.3, "lifetime_ps": 25, "percent_of_heat": 2.5}, {"branch": 3, "at": "q = (0, 0, 1/5)", "equivalent_wavevectors": 2, "frequency_cm-1": 28, "speed_km_per_s": 5.6, "lifetime_ps": 63, "percent_of_heat": 2.4}, {"branch": 2, "at": "q = (1/9, 0, 1/5)", "equivalent_wavevectors": 12, "frequency_cm-1": 32, "speed_km_per_s": 3.6, "lifetime_ps": 19, "percent_of_heat": 2.2}, {"branch": 5, "at": "q = (1/9, 1/9, 1/5)", "equivalent_wavevectors": 12, "frequency_cm-1": 81, "speed_km_per_s": 5.2, "lifetime_ps": 10, "percent_of_heat": 1.9}, {"branch": 2, "at": "q = (1/9, 0, 2/5)", "equivalent_wavevectors": 12, "frequency_cm-1": 43, "speed_km_per_s": 3.3, "lifetime_ps": 23, "percent_of_heat": 1.8}], "heat_capacity_weighted_anharmonic_linewidth_percent_of_frequency": 1.0, "cubic_forces_at_classical_thermal_displacements_percent_of_harmonic": 19, "four_phonon_percent_of_heat_carrying_phonons_scattering": 7, "tunnelling_percent_of_conductivity": 3}, "ground_state": {"method": "r²SCAN", "program": "dft", "energy_above_hull_meV_per_atom": 0, "magnetic_order": "none"}, "notes_on_the_results": {"notes": ["The conductivity would be 8% higher without four-phonon scattering, and unchanged in the relaxation-time approximation.", "Our own correction for the longest sound waves, which phono3py's mesh samples poorly, gives 12% of the conductivity.", "The grains' walls are taken to scatter every phonon. The conductivity in grains includes 0.17 W/(m K) of tunnelling, which was calculated again with the walls' scattering added to the modes' widths. The values by axis within one grain include tunnelling.", "Tunnelling isn't calculated again for the mean values without four-phonon scattering and with one isotope of each element, but is held at 0.17 W/(m K).", "By the fitted force constants, the lowest optical mode at Γ is 55 cm⁻¹, moving the atoms mostly perpendicular to c, with 61% of its kinetic energy on Nb (38% on Nb2 and 23% on Nb1) and 39% on S; and the lowest mode of the waves that double the cell, at A, is 37 cm⁻¹, moving the atoms mostly perpendicular to c, with 54% of its kinetic energy on Nb (35% on Nb2 and 19% on Nb1), 36% on S and 10% on Y. Under 40 cm⁻¹ the fit can be off by tens of cm⁻¹, and can hide a weak instability. A mode can be low because its atoms are heavy, so these shares needn't show which atom is held most loosely.", "A separate calculation of its harmonic spectrum, by frozen waves, found no imaginary mode at its own wavevectors.", "The remaining notes are on the crystal's structure and ground state.", "At its size, the gap in r²SCAN is typically 20 to 40% too narrow, by our tests, and can be under half the real one."]}, "run_times": {"this_property": ["Drawing of randomly displaced supercells: 2 s on 4 vCPUs (AMD EPYC).", "r²SCAN single point, 54 runs: from 13 s (80 atoms, 3 k-points) to 46 s (100 atoms, 2×2×2 k-mesh) on 16 vCPUs, summing to 23 min.", "r²SCAN DFPT permittivity and Born charges with their ground state (20 atoms, 81 k-points, further k-points of its own for the field's response): 54 s on 16 vCPUs (AMD EPYC).", "phono3py and FourPhonon, phonon Boltzmann transport with three-phonon scattering and randomly sampled four-phonon processes, after a fit of force constants to given forces (20 atoms, 405 three-phonon q-points): 3.7 min on 16 vCPUs (AMD EPYC).", "Together these used 7.3 vCPU-hours."]}}